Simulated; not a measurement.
{"material": "Ia-3 Dy₂O₃(110) on F-43m ZnS(110)", "family": "junctions of semiconductors and insulators", "design": {"substrate": "ZnS", "film": "Dy2O3", "fit": 1}, "method": "One abrupt interface between two stoichiometric slabs in vacuum, at 0 K, with the film strained to the substrate. Indices are on the axes of each space group's standard setting. Each crystal was relaxed beforehand in r²SCAN+rVV10 in VASP. The learned potential PET-MAD ranked its faces and endings, and with D3 chose the arrangement, and but for magnetic metals and some other magnets set the film's thinning and inner displacements and each slab's far face, which DFT holds as they are. r²SCAN+rVV10 in our DFT code (PAW, 480 eV, dipole correction) relaxed up to 6 Å on each side of the interface, and the same atoms of each slab alone, for up to three pairs of endings. The values are those of the pair with the highest work of separation less the cost of its two cuts, which is the potential's less what the bare slabs gain in DFT. Band edges are those of the unstrained bulk crystals in HSE06, plus any spin–orbit shift from r²SCAN in VASP, lined up by the atoms' potentials in each slab's middle, and followed to the interface along any field there.", "check_against_measurements": {"summary": "The valence offsets were compared with published measurements on 103 pairs, whatever face was measured, and the conduction offsets on 40, many of them derived from measured gaps. They were 0.91 and 0.93 eV off (root mean square). Half of the valence offsets were within 0.38 eV, but 19 missed by over 1 eV, and the worst by 3.9 eV. Sorted afterwards, those with a face that is said to be made neutral by a partly filled plane, or with a warning of a field, did no better than predicting no change, and those with a gap of over 6 eV were about 1.2 eV off. The work and the dipole are unchecked. About a fifth of the library was added after this comparison: most of its magnets, ordered alloys and semimetals, every crystal of over 24 atoms, and those with Pr, Nd or a noble gas.", "properties": {"valence offset": {"bar": "missed, with a mean error in a change of 0.92 eV, against a bar of 0.35 and 1.76 for predicting no change", "least_change_taken_as_resolved": "0.95 eV"}, "conduction offset": {"bar": "missed, with a mean error in a change of 0.70 eV, against a bar of 0.35 and 1.42 for predicting no change", "least_change_taken_as_resolved": "0.95 eV"}}}, "known_limit": "Where our DFT code holds a lanthanide's 4f shell in the core, it uses pslibrary's PAW files with an added f projector. That projector was set by agreement with VASP, so a repeat in VASP isn't wholly independent. Our DFT code often warns that a k-mesh, which is shifted off Γ, lacks the crystal's symmetry. For 107 bulk crystals with that warning, the HSE06 gaps were within 0.1 eV of VASP's. Its effect on the slabs is untested.", "warnings": ["The 4f electrons of Dy are held in the core, as for a trivalent atom, by pslibrary's PAW files with an added f projector that was set by agreement with VASP.", "Only those faces of Dy₂O₃ that have small cells were tried, so it may have one of lower energy.", "Nothing tests how far the two crystals would react in time, or whether this interface could be grown. Other faces, endings or oxygen contents can give very different values."], "substrate": {"formula": "ZnS", "space_group": "F-43m", "lattice_lengths_A": [5.37, 5.37, 5.37], "face": "(110)", "cells_in_the_ending": 1, "outer_planes_before_relaxing": "ZnS, ZnS at 1.9 Å", "on_the_relaxed_bare_face": "each element's outermost atom lies at a depth of 0.0 Å for S and 0.6 Å for Zn", "hse06_gap_eV": 3.4, "r2scan_rvv10_gap_without_spin_orbit_coupling_eV": 2.7, "spin_orbit_coupling_included": true, "bare_ionisation_energy_eV": 6.79, "bare_electron_affinity_eV": 3.39}, "film": {"formula": "Dy2O3", "space_group": "Ia-3", "lattice_lengths_A": [10.57, 10.57, 10.57], "face": "(110)", "cells_in_the_ending": 1, "outer_planes_before_relaxing": "Dy₃O₃, DyO₃ at 0.4 Å, DyO₃ at 1.9 Å, Dy₃O₂ at 2.2 Å", "on_the_relaxed_bare_face": "each element's outermost atom lies at a depth of 0.0 Å for O and 0.1 Å for Dy", "note": "The lattice lengths are the unstrained crystal's, and the bare levels the strained film's.", "hse06_gap_eV": 5.49, "r2scan_rvv10_gap_without_spin_orbit_coupling_eV": 4.43, "spin_orbit_coupling_included": true, "bare_ionisation_energy_eV": 5.9, "bare_electron_affinity_eV": 0.41}, "fit": "1 cell of Dy₂O₃(110) on 4 of ZnS(110), with [1-1-1] along [1-1-1], in 81.6 Å² and 180 atoms; the film is strained by +1.6% and +1.6% in the plane and −1.2% along its normal", "values": {"valence_offset_eV": -1.53, "conduction_offset_eV": 0.56, "work_of_separation_J_per_m2": 1.47, "shortest_distance_across_A": 1.94, "interface_dipole_eV": -2.42, "alignment": "straddling (type I), with the lower conduction edge in ZnS and the higher valence edge in ZnS"}, "standard_errors": {}, "definitions": {"valence_offset_eV": "The film's valence edge less the substrate's.", "conduction_offset_eV": "The film's conduction edge less the substrate's.", "work_of_separation_J_per_m2": "The energy to part the interface into two relaxed slabs, with the film still strained.", "shortest_distance_across_A": "The shortest distance between an atom of the substrate and one of the film.", "interface_dipole_eV": "How far joining raises the film's levels against the substrate's, from where a common vacuum level puts them."}, "search": ["the learned potential PET-MAD, with D3's dispersion, relaxed 32 placings of 2 pairs of endings, and has a work of separation of 1.47 J/m² for this one", "ZnS ends, before relaxing and in one cell of its face, in ZnS, ZnS at 1.9 Å", "Dy₂O₃ ends, before relaxing and in one cell of its face, in Dy₃O₃, DyO₃ at 0.4 Å, DyO₃ at 1.9 Å, Dy₃O₂ at 2.2 Å", "the potential has no spin, and was given Y in place of Dy"], "other_endings": ["in the same DFT with Dy₂O₃ ending in DyO₃, Dy₃O₂ at 0.4 Å, O at 0.6 Å, Dy₃O₃ at 2.1 Å, which ranks 0.12 J/m² behind: valence offset −1.23 eV, conduction offset +0.86 eV, dipole −1.93 eV and work of separation 1.35 J/m², with a bare ionisation energy of 6.09 eV for Dy₂O₃ and O–Zn nearest across (its joined cell's furthest atom, of Zn, moved 0.64 Å)"], "bonding": "shortest distance across 1.94 Å (O–Zn, the film's atom first); contacts within 1.17 times their covalent radii and 0.7 Å of both atoms' shortest: O–Zn 4.9 per nm² at 1.94–2.04 Å, Dy–S 4.9 per nm² at 2.67–2.90 Å", "structure": {"cell_A": [[7.595, 5.37, 0.0], [-7.595, 5.37, 0.0], [0.0, 0.0, 50.4]], "symbols": "Zn S Zn S Zn S Zn S Zn S Zn S Zn S Zn S Zn S Zn S Zn S Zn S Zn S Zn S Zn S Zn S Zn S Zn S Zn S Zn S Zn S Zn S Zn S Zn S Zn S Zn S Zn S Zn S Zn S Zn S Zn S Zn S Zn S Zn S Zn S Zn S Zn S Zn S Zn S Zn S O Dy O O Dy Dy O O Dy O Dy O O O Dy Dy O O O Dy O Dy O O Dy Dy O O Dy O Dy O O O Dy Dy O O O Dy O Dy O O Dy Dy O O Dy O Dy O O O Dy Dy O O O Dy O Dy O O Dy Dy O O Dy O Dy O O O Dy Dy O O O Dy O Dy O O Dy Dy O O Dy O Dy O O O Dy Dy O O O Dy", "substrate_atoms": 80, "positions_from_the_learned_potential_A": [[-1.9, 8.44, 7.77], [-0.0, 9.49, 7.2], [-3.8, 5.37, 9.14], [-1.9, 6.71, 9.24], [-1.9, 8.07, 11.15], [3.8, 4.05, 11.1], [-0.0, 10.74, 13.02], [-1.9, 6.71, 13.02], [-1.9, 8.06, 14.92], [-0.0, 9.4, 14.92], [-3.8, 5.37, 16.82], [-1.9, 6.71, 16.82], [-1.9, 8.06, 18.72], [3.8, 4.03, 18.72], [-3.8, 5.36, 20.62], [-1.9, 6.69, 20.57], [-1.91, 7.98, 22.49], [3.83, 4.05, 22.61], [-3.85, 5.31, 24.44], [-1.92, 6.59, 24.31], [1.9, 3.07, 7.77], [3.8, 4.12, 7.2], [0.0, 10.74, 9.14], [-5.7, 6.71, 9.24], [1.9, 2.7, 11.15], [0.0, 4.05, 11.1], [3.8, 5.37, 13.02], [1.9, 1.34, 13.02], [1.9, 2.69, 14.92], [3.8, 4.03, 14.92], [0.0, 0.0, 16.82], [1.9, 1.34, 16.82], [1.9, 2.69, 18.72], [0.0, 4.03, 18.72], [-0.01, 10.73, 20.63], [-5.7, 6.7, 20.59], [1.92, 2.72, 22.43], [0.02, 4.04, 22.56], [-0.01, 0.08, 24.37], [-5.69, 6.71, 24.28], [1.9, 8.44, 7.77], [-3.8, 4.12, 7.2], [0.0, 5.37, 9.14], [1.9, 6.71, 9.24], [1.9, 8.07, 11.15], [0.0, 9.42, 11.1], [-3.8, 5.37, 13.02], [1.9, 6.71, 13.02], [1.9, 8.06, 14.92], [-3.8, 4.03, 14.92], [0.0, 5.37, 16.82], [1.9, 6.71, 16.82], [1.9, 8.06, 18.72], [0.0, 9.4, 18.72], [-0.0, 5.35, 20.64], [1.9, 6.68, 20.58], [1.88, 8.05, 22.45], [-0.04, 9.38, 22.53], [0.05, 5.41, 24.54], [1.89, 6.77, 24.35], [-1.9, 3.07, 7.77], [-0.0, 4.12, 7.2], [3.8, 5.37, 9.14], [-1.9, 1.34, 9.24], [-1.9, 2.7, 11.15], [-3.8, 4.05, 11.1], [-0.0, 5.37, 13.02], [5.7, 6.71, 13.02], [-1.9, 2.69, 14.92], [-0.0, 4.03, 14.92], [3.8, 5.37, 16.82], [5.7, 6.71, 16.82], [-1.9, 2.69, 18.72], [-3.8, 4.03, 18.72], [3.81, 5.35, 20.66], [5.7, 6.7, 20.59], [-1.89, 2.71, 22.45], [-3.82, 4.0, 22.49], [3.8, 5.54, 24.5], [-1.88, 1.44, 24.38], [-5.86, 4.32, 43.2], [4.12, 5.67, 43.0], [5.75, 4.22, 43.13], [-2.08, 4.95, 42.97], [-0.01, 0.22, 42.83], [-0.04, 5.62, 42.81], [2.02, 6.49, 42.91], [1.65, 1.69, 42.63], [-4.18, 5.6, 42.66], [-1.9, 1.64, 42.6], [1.65, 8.28, 41.51], [0.2, 4.15, 41.3], [3.69, 4.57, 41.22], [-0.33, 7.03, 41.23], [-1.95, 8.65, 41.13], [-1.96, 3.35, 41.22], [-3.54, 7.06, 41.0], [0.04, 9.9, 40.93], [-4.09, 4.14, 40.98], [2.1, 2.92, 40.9], [-2.04, 1.71, 39.59], [0.23, 5.64, 39.46], [2.03, 7.14, 39.51], [1.69, 1.33, 39.33], [-3.84, 5.66, 39.25], [3.76, 5.67, 39.24], [-1.78, 4.61, 39.19], [5.48, 4.18, 39.02], [-0.31, 0.3, 39.03], [1.93, 4.27, 38.93], [-2.19, 2.98, 37.64], [-3.6, 7.19, 37.58], [-0.12, 6.75, 37.57], [-4.16, 4.27, 37.48], [1.86, 8.02, 37.41], [1.86, 2.62, 37.41], [0.28, 9.64, 37.35], [3.83, 6.75, 37.25], [-0.29, 1.82, 37.24], [-1.69, 8.35, 37.18], [1.76, 4.27, 35.88], [-3.59, 5.68, 35.8], [-1.77, 4.18, 35.8], [5.49, 4.61, 35.66], [-0.04, 5.66, 35.57], [-0.04, 0.29, 35.57], [-5.58, 6.72, 35.47], [1.68, 7.15, 35.33], [3.5, 5.65, 35.33], [-1.85, 7.06, 35.25], [1.6, 2.98, 33.95], [0.2, 9.51, 33.89], [-3.92, 4.58, 33.88], [-0.37, 1.69, 33.78], [-1.94, 3.31, 33.72], [-1.94, 8.7, 33.72], [4.08, 7.06, 33.66], [0.03, 4.58, 33.56], [3.51, 4.14, 33.55], [2.11, 8.35, 33.49], [-2.04, 7.06, 32.19], [0.21, 0.28, 32.11], [2.03, 1.78, 32.11], [1.7, 6.72, 31.97], [3.76, 5.67, 31.87], [-3.84, 5.66, 31.87], [5.81, 4.61, 31.78], [-2.11, 4.18, 31.64], [-0.3, 5.68, 31.64], [-5.65, 4.27, 31.56], [-2.19, 8.35, 30.22], [4.02, 7.19, 30.17], [-0.14, 1.37, 30.18], [3.43, 4.29, 30.05], [1.85, 2.66, 30.06], [1.86, 8.0, 30.03], [0.28, 4.27, 29.97], [-3.79, 6.74, 29.89], [-0.26, 7.19, 29.89], [-1.67, 2.99, 29.82], [-5.84, 4.29, 28.45], [4.04, 5.72, 28.36], [5.82, 4.26, 28.41], [-2.05, 4.61, 28.24], [-0.05, 0.33, 28.13], [0.01, 5.72, 28.15], [2.07, 6.72, 28.09], [1.56, 1.89, 27.96], [-4.05, 5.68, 27.96], [-1.84, 1.76, 27.8], [1.58, 8.4, 26.58], [0.16, 4.27, 26.22], [3.75, 4.68, 26.28], [-0.31, 7.35, 26.86], [-1.9, 8.65, 26.37], [-1.91, 3.38, 26.38], [-3.58, 7.37, 26.81], [0.02, 9.98, 26.12], [-3.97, 4.18, 26.09], [2.2, 3.09, 26.28]], "relaxed_positions_A": [[-1.9, 8.44, 7.77], [-0.0, 9.49, 7.2], [-3.8, 5.37, 9.14], [-1.9, 6.71, 9.24], [-1.9, 8.07, 11.15], [3.8, 4.05, 11.1], [0.0, 10.74, 13.02], [-1.9, 6.71, 13.02], [-1.9, 8.06, 14.92], [0.0, 9.4, 14.92], [-3.8, 5.37, 16.82], [-1.9, 6.71, 16.82], [-1.9, 8.06, 18.72], [3.8, 4.03, 18.72], [-3.8, 5.36, 20.62], [-1.9, 6.69, 20.58], [-1.91, 7.97, 22.5], [3.83, 4.05, 22.63], [-3.85, 5.3, 24.44], [-1.92, 6.58, 24.34], [1.9, 3.07, 7.77], [3.8, 4.12, 7.2], [0.0, 10.74, 9.14], [-5.7, 6.71, 9.24], [1.9, 2.7, 11.15], [0.0, 4.05, 11.1], [3.8, 5.37, 13.02], [1.9, 1.34, 13.02], [1.9, 2.69, 14.92], [3.8, 4.03, 14.92], [0.0, 0.0, 16.82], [1.9, 1.34, 16.82], [1.9, 2.69, 18.72], [0.0, 4.03, 18.72], [-0.01, 10.72, 20.63], [-5.7, 6.7, 20.59], [1.92, 2.72, 22.43], [0.02, 4.04, 22.57], [-0.0, 0.08, 24.37], [-5.68, 6.71, 24.29], [1.9, 8.44, 7.77], [-3.8, 4.12, 7.2], [0.0, 5.37, 9.14], [1.9, 6.71, 9.24], [1.9, 8.07, 11.15], [0.0, 9.42, 11.1], [-3.8, 5.37, 13.02], [1.9, 6.71, 13.02], [1.9, 8.06, 14.92], [-3.8, 4.03, 14.92], [0.0, 5.37, 16.82], [1.9, 6.71, 16.82], [1.9, 8.06, 18.72], [0.0, 9.4, 18.72], [-0.0, 5.35, 20.64], [1.9, 6.68, 20.59], [1.88, 8.05, 22.45], [-0.04, 9.38, 22.54], [0.05, 5.41, 24.54], [1.89, 6.77, 24.37], [-1.9, 3.07, 7.77], [-0.0, 4.12, 7.2], [3.8, 5.37, 9.14], [-1.9, 1.34, 9.24], [-1.9, 2.7, 11.15], [-3.8, 4.05, 11.1], [0.0, 5.37, 13.02], [5.7, 6.71, 13.02], [-1.9, 2.69, 14.92], [0.0, 4.03, 14.92], [3.8, 5.37, 16.82], [5.7, 6.71, 16.82], [-1.9, 2.69, 18.72], [-3.8, 4.03, 18.72], [3.81, 5.34, 20.66], [5.7, 6.7, 20.6], [-1.89, 2.7, 22.45], [-3.82, 4.0, 22.5], [3.8, 5.55, 24.51], [-1.88, 1.44, 24.39], [-5.87, 4.32, 43.17], [4.11, 5.67, 42.97], [5.74, 4.21, 43.11], [-2.09, 4.95, 42.94], [-0.02, 0.22, 42.8], [-0.04, 5.62, 42.78], [2.02, 6.49, 42.89], [1.65, 1.69, 42.6], [-4.19, 5.6, 42.64], [-1.9, 1.63, 42.57], [1.65, 8.27, 41.48], [0.19, 4.15, 41.27], [3.68, 4.57, 41.2], [-0.34, 7.03, 41.2], [-1.95, 8.65, 41.1], [-1.96, 3.35, 41.19], [-3.54, 7.06, 40.97], [0.03, 9.89, 40.91], [-4.1, 4.14, 40.96], [2.1, 2.92, 40.87], [-2.05, 1.71, 39.56], [0.22, 5.64, 39.43], [2.02, 7.14, 39.49], [1.69, 1.33, 39.3], [-3.84, 5.65, 39.23], [3.75, 5.66, 39.21], [-1.79, 4.61, 39.16], [5.48, 4.18, 39.0], [-0.31, 0.3, 39.01], [1.92, 4.27, 38.91], [-2.2, 2.98, 37.62], [-3.6, 7.19, 37.55], [-0.13, 6.75, 37.55], [-4.17, 4.27, 37.45], [1.85, 8.01, 37.39], [1.85, 2.62, 37.39], [0.27, 9.64, 37.32], [3.82, 6.75, 37.23], [-0.29, 1.81, 37.22], [-1.69, 8.34, 37.16], [1.75, 4.27, 35.86], [-3.59, 5.68, 35.77], [-1.77, 4.18, 35.77], [5.49, 4.61, 35.64], [-0.05, 5.66, 35.54], [-0.05, 0.29, 35.54], [-5.59, 6.71, 35.45], [1.68, 7.15, 35.31], [3.5, 5.65, 35.31], [-1.85, 7.06, 35.22], [1.6, 2.98, 33.93], [0.19, 9.51, 33.86], [-3.92, 4.58, 33.86], [-0.37, 1.68, 33.76], [-1.95, 3.31, 33.69], [-1.95, 8.7, 33.7], [4.07, 7.05, 33.63], [0.03, 4.58, 33.53], [3.51, 4.14, 33.53], [2.1, 8.35, 33.47], [-2.05, 7.06, 32.17], [0.21, 0.28, 32.08], [2.02, 1.78, 32.08], [1.69, 6.72, 31.94], [3.75, 5.66, 31.85], [-3.85, 5.66, 31.85], [5.8, 4.61, 31.76], [-2.12, 4.18, 31.62], [-0.3, 5.68, 31.62], [-5.65, 4.27, 31.53], [-2.2, 8.35, 30.2], [4.01, 7.19, 30.16], [-0.14, 1.38, 30.17], [3.43, 4.29, 30.03], [1.85, 2.66, 30.04], [1.85, 7.99, 30.01], [0.28, 4.27, 29.97], [-3.79, 6.74, 29.88], [-0.26, 7.19, 29.88], [-1.67, 2.99, 29.8], [-5.84, 4.3, 28.45], [4.04, 5.72, 28.35], [5.82, 4.27, 28.41], [-2.05, 4.62, 28.24], [-0.05, 0.32, 28.13], [0.01, 5.72, 28.14], [2.07, 6.73, 28.08], [1.57, 1.89, 27.95], [-4.06, 5.68, 27.96], [-1.84, 1.77, 27.8], [1.58, 8.41, 26.59], [0.16, 4.28, 26.24], [3.75, 4.7, 26.29], [-0.32, 7.37, 26.88], [-1.9, 8.67, 26.36], [-1.91, 3.4, 26.38], [-3.57, 7.4, 26.84], [0.03, 9.99, 26.12], [-3.97, 4.19, 26.1], [2.2, 3.1, 26.29]], "largest_force_eV_per_A": 0.066}, "run_times": ["structure search with the learned potential PET-MAD and D3 (180 atoms): 369 s on 16 vCPUs (AMD EPYC).", "r²SCAN+rVV10 potentials and edges of a bulk crystal in our DFT code, 2 runs (2 to 40 atoms): 4 to 9 s each on 16 vCPUs (AMD EPYC).", "HSE06 band edges of a bulk crystal in our DFT code (2 atoms): 9 s on 16 vCPUs (Intel Xeon).", "HSE06 band edges of a bulk crystal in our DFT code (40 atoms): 116 s on 60 vCPUs (AMD EPYC).", "r²SCAN+rVV10 relaxation of a slab in our DFT code, 5 runs (80 to 180 atoms): 31 to 356 s each on 16 vCPUs (AMD EPYC).", "r²SCAN+rVV10 single point of a slab in our DFT code, 2 runs (180 atoms): 324 to 695 s each on 60 vCPUs (Intel Xeon).", "r²SCAN+rVV10 single point of a slab in our DFT code, 3 runs (80 to 100 atoms): 84 to 116 s each on 16 vCPUs (AMD EPYC)."]}